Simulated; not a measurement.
{"series": "Adsorption of OHx on fluorinated monoclinic ZrO₂(001), with 7.5 bridging F per nm²", "what_changes": "the number of H", "about": "These values are gathered from the members' own records, and the series may have further members that aren't given here. A pair of members is compared in the methods that have both. The methods disagree on it if two put it in opposite orders, each by more than any stated margin, and it's otherwise too close to tell if one is within that margin. Signs are counted likewise. A percentage is null where the mean size is within the margin. Agreement between methods doesn't show that they're right.", "quantities": [{"quantity": "adsorption energy, in eV", "methods_and_checks": ["Plane-wave PAW DFT, with one adsorbate in a periodic slab's cell. A learned potential proposed the poses, r²SCAN+rVV10 relaxed the best, and the other functionals took its lowest structure, which they relaxed again on metals and left as it was elsewhere, so another form may be lower in them. Each value is for the lowest structure found in which the adsorbate stays whole, counted from the clean slab and the free adsorbate, and is negative for binding. A member that reacted in every start, or in effect in its lowest structure, is missing. Reactions weren't searched for and no barrier was calculated, so a member with no remark on a lower product may be only metastable too. Members can also differ in their cell, as each one's coverage shows, and unlike surfaces in their slab's thickness and in how fully they're ended."], "members": [{"member": "O", "note": "0.9 per nm²; O bonded to the surface's Zr at 2.09 Å; its class is unchecked against measurements", "r²SCAN+rVV10": -2.09, "rev-vdW-DF2": -2.37, "RPBE-D3": -1.85, "HSE06-D3": -1.85, "ωB97M-V": -1.96}, {"member": "OH", "note": "0.9 per nm²; O bonded to the surface's Zr at 2.15 Å; its class is unchecked against measurements", "r²SCAN+rVV10": -1.26, "rev-vdW-DF2": -1.37, "RPBE-D3": -1.08, "HSE06-D3": -1.01, "ωB97M-V": -0.97}, {"member": "H2O", "note": "0.9 per nm²; O bonded to the surface's Zr at 2.30 Å, hydrogen-bonded; its class is unchecked against measurements", "r²SCAN+rVV10": -1.25, "rev-vdW-DF2": -1.1, "RPBE-D3": -0.94, "HSE06-D3": -1.15, "ωB97M-V": -1.25}], "agreement": {"margin": 0.05, "all methods": {"on_each_member's_sign": {"agree": 3, "disagree": 0}, "on_each_pair's_order": {"agree": 2, "disagree": 1}}, "rev-vdW-DF2 against r²SCAN+rVV10": {"on_each_member's_sign": {"agree": 3, "disagree": 0}, "on_each_pair's_order": {"agree": 2, "disagree": 0, "too_close_to_tell": 1}, "mean_difference": -0.08, "mean_absolute_difference_as_percent_of_the_mean_size": 11.7, "mean_absolute_difference_in_changes_between_members_as_percent_of_their_mean_size": 51.2}, "RPBE-D3 against r²SCAN+rVV10": {"on_each_member's_sign": {"agree": 3, "disagree": 0}, "on_each_pair's_order": {"agree": 2, "disagree": 0, "too_close_to_tell": 1}, "mean_difference": 0.243, "mean_absolute_difference_as_percent_of_the_mean_size": 15.9, "mean_absolute_difference_in_changes_between_members_as_percent_of_their_mean_size": 15.5}, "HSE06-D3 against r²SCAN+rVV10": {"on_each_member's_sign": {"agree": 3, "disagree": 0}, "on_each_pair's_order": {"agree": 2, "disagree": 0, "too_close_to_tell": 1}, "mean_difference": 0.197, "mean_absolute_difference_as_percent_of_the_mean_size": 12.8, "mean_absolute_difference_in_changes_between_members_as_percent_of_their_mean_size": 17.9}, "ωB97M-V against r²SCAN+rVV10": {"on_each_member's_sign": {"agree": 3, "disagree": 0}, "on_each_pair's_order": {"agree": 2, "disagree": 0, "too_close_to_tell": 1}, "mean_difference": 0.14, "mean_absolute_difference_as_percent_of_the_mean_size": 9.1, "mean_absolute_difference_in_changes_between_members_as_percent_of_their_mean_size": 34.5}}}]}